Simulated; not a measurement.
{"material": "R-3c Fe₂O₃(01-12) on Pnma GdScO₃(110)", "family": "junctions of semiconductors and insulators", "design": {"substrate": "GdScO3", "film": "Fe2O3", "fit": 1}, "method": "One abrupt interface between two stoichiometric slabs in vacuum, at 0 K, with the film strained to the substrate. Indices are on the axes of each space group's standard setting. Each crystal was relaxed beforehand in r²SCAN+rVV10 in VASP. The learned potential PET-MAD ranked its faces and endings, and with D3 chose the arrangement, and but for magnetic metals and some other magnets set the film's thinning and inner displacements and each slab's far face, which DFT holds as they are. r²SCAN+rVV10 in our DFT code (PAW, 480 eV, dipole correction) relaxed up to 6 Å on each side of the interface, and the same atoms of each slab alone, for up to three pairs of endings. The values are those of the pair with the highest work of separation less the cost of its two cuts, which is the potential's less what the bare slabs gain in DFT. Band edges are those of the unstrained bulk crystals in HSE06, plus any spin–orbit shift from r²SCAN in VASP, lined up by the atoms' potentials in each slab's middle, and followed to the interface along any field there.", "check_against_measurements": {"summary": "The valence offsets were compared with published measurements on 103 pairs, whatever face was measured, and the conduction offsets on 40, many of them derived from measured gaps. They were 0.91 and 0.93 eV off (root mean square). Half of the valence offsets were within 0.38 eV, but 19 missed by over 1 eV, and the worst by 3.9 eV. Sorted afterwards, those with a face that is said to be made neutral by a partly filled plane, or with a warning of a field, did no better than predicting no change, and those with a gap of over 6 eV were about 1.2 eV off. The work and the dipole are unchecked. About a fifth of the library was added after this comparison: most of its magnets, ordered alloys and semimetals, every crystal of over 24 atoms, and those with Pr, Nd or a noble gas.", "properties": {"valence offset": {"bar": "missed, with a mean error in a change of 0.92 eV, against a bar of 0.35 and 1.76 for predicting no change", "least_change_taken_as_resolved": "0.95 eV"}, "conduction offset": {"bar": "missed, with a mean error in a change of 0.70 eV, against a bar of 0.35 and 1.42 for predicting no change", "least_change_taken_as_resolved": "0.95 eV"}}}, "known_limit": "Where our DFT code holds a lanthanide's 4f shell in the core, it uses pslibrary's PAW files with an added f projector. That projector was set by agreement with VASP, so a repeat in VASP isn't wholly independent. Our DFT code often warns that a k-mesh, which is shifted off Γ, lacks the crystal's symmetry. For 107 bulk crystals with that warning, the HSE06 gaps were within 0.1 eV of VASP's. Its effect on the slabs is untested.", "warnings": ["HSE06 can miss a magnet's gap by over 1 eV. It makes those of iron(III)'s and chromium(III)'s oxides too wide, and those of manganese(II)'s compounds too narrow.", "The 4f electrons of Gd are held in the core, as for a trivalent atom, by pslibrary's PAW files with an added f projector that was set by agreement with VASP.", "Nothing tests how far the two crystals would react in time, or whether this interface could be grown. Other faces, endings or oxygen contents can give very different values."], "caution": "Some of these results are doubtful; see the notes after them.", "substrate": {"formula": "GdScO3", "space_group": "Pnma", "lattice_lengths_A": [5.74, 7.91, 5.451], "face": "(110)", "cells_in_the_ending": 1, "outer_planes_before_relaxing": "Gd, O₂ at 0.4 Å, O at 0.9 Å, Sc₂ at 1.5 Å (the cut goes through a plane of GdO₄, and leaves it partly filled, with O₂)", "on_the_relaxed_bare_face": "each element's outermost atom lies at a depth of 0.0 Å for Gd, 0.1 Å for O and 1.2 Å for Sc", "hse06_gap_eV": 6.28, "r2scan_rvv10_gap_without_spin_orbit_coupling_eV": 5.03, "spin_orbit_coupling_included": true, "bare_ionisation_energy_eV": 5.73, "bare_electron_affinity_eV": -0.55}, "film": {"formula": "Fe2O3", "space_group": "R-3c", "lattice_lengths_A": [4.993, 4.993, 13.698], "face": "(01-12)", "cells_in_the_ending": 1, "outer_planes_before_relaxing": "O₂, Fe₂ at 0.4 Å, O₂ at 1.1 Å, Fe₂ at 1.9 Å", "on_the_relaxed_bare_face": "each element's outermost atom lies at a depth of 0.0 Å for O and 0.4 Å for Fe", "space_group_note": "The group is that without the spins. The cell was relaxed in a magnetic order of lower symmetry.", "note": "The lattice lengths are the unstrained crystal's, and the bare levels the strained film's.", "hse06_gap_eV": 3.44, "r2scan_rvv10_gap_without_spin_orbit_coupling_eV": 1.54, "spin_orbit_coupling_included": false, "bare_ionisation_energy_eV": 6.97, "bare_electron_affinity_eV": 3.53}, "fit": "2 cells of Fe₂O₃(01-12) on 1 of GdScO₃(110), with [01-1-1] along [001], in 53.3 Å² and 200 atoms; the film is strained by +1.0% and −2.1% in the plane and +1.2% along its normal", "values": {"valence_offset_eV": 0.06, "conduction_offset_eV": -2.78, "work_of_separation_J_per_m2": 1.96, "shortest_distance_across_A": 1.85, "interface_dipole_eV": 1.3, "alignment": "between types I and II, as the two valence edges are nearly level"}, "standard_errors": {}, "definitions": {"valence_offset_eV": "The film's valence edge less the substrate's.", "conduction_offset_eV": "The film's conduction edge less the substrate's.", "work_of_separation_J_per_m2": "The energy to part the interface into two relaxed slabs, with the film still strained.", "shortest_distance_across_A": "The shortest distance between an atom of the substrate and one of the film.", "interface_dipole_eV": "How far joining raises the film's levels against the substrate's, from where a common vacuum level puts them."}, "search": ["the learned potential PET-MAD, with D3's dispersion, relaxed 64 placings of 2 pairs of endings, and has a work of separation of 2.32 J/m² for this one", "GdScO₃ ends, before relaxing and in one cell of its face, in Gd, O₂ at 0.4 Å, O at 0.9 Å, Sc₂ at 1.5 Å (the cut goes through a plane of GdO₄, and leaves it partly filled, with O₂)", "Fe₂O₃ ends, before relaxing and in one cell of its face, in O₂, Fe₂ at 0.4 Å, O₂ at 1.1 Å, Fe₂ at 1.9 Å", "the potential has no spin, and was given Y in place of Gd and Ga in place of Fe"], "other_endings": ["in the same DFT with GdScO₃ ending in O₂, GdO at 0.7 Å, Sc₂ at 1.4 Å, GdO at 2.1 Å (the cut goes through a plane of GdO₃, and leaves it partly filled, with O₂), which ranks 0.11 J/m² behind: valence offset +0.77 eV, conduction offset −2.07 eV, dipole +0.30 eV and work of separation 1.96 J/m², with a bare ionisation energy of 7.43 eV for GdScO₃ and Fe–O nearest across (its joined cell's furthest atom, of O, moved 1.00 Å)"], "bonding": "shortest distance across 1.85 Å (Fe–O, the film's atom first); contacts within 1.17 times their covalent radii and 0.7 Å of both atoms' shortest: Fe–O 5.6 per nm² at 1.85–1.87 Å, O–Sc 5.6 per nm² at 2.12–2.45 Å, O–Gd 5.6 per nm² at 2.27–2.79 Å", "magnetism": ["bulk Fe₂O₃ is antiferromagnetic, with 3.9 µB on Fe, which came lowest from 10 collinear starts in VASP's r²SCAN before it was relaxed, by 102 meV for each magnetic atom; longer and non-collinear orders weren't tried, and the real crystal's may differ", "in our DFT code's spheres, which differ from VASP's, its magnetic atoms nearest the interface have 3.6 µB on Fe, against 3.5 µB on Fe at the bare face; inside the slab they have 3.7 µB on Fe", "Fe₂O₃'s cells are counted as magnetic ones, and its slab's moments needn't cancel", "with spins started as in the bulk, the joined cell has 0.0 µB, and its parts 0.0"], "moments_of_the_structures_atoms_bohr_magnetons": [0.0, -0.0, -0.0, -0.0, 0.0, 0.0, -0.0, 0.0, -0.0, -0.0, -0.0, -0.0, 0.0, -0.0, 0.0, 0.0, -0.0, 0.0, -0.0, -0.0, -0.0, -0.0, 0.0, -0.0, 0.0, 0.0, -0.0, 0.0, -0.0, -0.0, -0.0, -0.0, 0.0, -0.0, 0.0, 0.0, -0.0, 0.0, -0.0, -0.0, -0.0, 0.0, 0.0, 0.0, 0.0, -0.0, -0.0, 0.0, 0.0, 0.0, 0.0, -0.0, 0.0, 0.0, 0.0, -0.0, 0.0, 0.0, 0.0, 0.0, 0.0, 0.0, 0.0, -0.0, -0.0, 0.0, 0.0, 0.0, 0.0, 0.0, -0.0, 0.01, -0.0, 0.0, 0.0, -0.01, 0.19, -0.16, 0.16, -0.0, 0.17, -0.17, 3.55, -3.55, 0.02, -0.02, 3.69, -3.69, 0.07, -0.07, 0.02, -0.02, 3.64, -3.64, 0.0, 0.01, 3.69, -3.67, -0.01, 0.0, -0.01, -0.0, 3.69, -3.67, 0.01, 0.01, 3.69, -3.68, -0.01, 0.0, -0.01, 0.0, 3.69, -3.67, 0.01, 0.01, 3.69, -3.68, -0.02, 0.0, -0.01, 0.0, 3.68, -3.67, -0.01, -0.01, 3.64, -3.66, -0.05, -0.02, -0.02, -0.07, 3.7, -3.61, -0.04, 0.01, 3.6, -3.63, 0.1, -0.21, 0.17, -0.17, 3.55, -3.55, 0.02, -0.02, 3.69, -3.69, 0.07, -0.07, 0.02, -0.02, 3.64, -3.64, 0.0, 0.01, 3.69, -3.67, -0.01, 0.0, -0.01, -0.0, 3.69, -3.67, 0.01, 0.01, 3.69, -3.68, -0.01, 0.0, -0.01, 0.0, 3.69, -3.67, 0.01, 0.01, 3.69, -3.68, -0.01, 0.0, -0.02, 0.0, 3.69, -3.67, 0.01, 0.01, 3.65, -3.67, 0.02, -0.0, 0.01, 0.03, 3.64, -3.69, -0.0, 0.06, 3.64, -3.56, 0.11, -0.11], "structure": {"cell_A": [[5.451, 0.0, 0.0], [0.0, 9.773, 0.0], [0.0, 0.0, 53.76]], "symbols": "Gd O O O Sc Sc O Gd O O O O Gd O Sc Sc O Gd O O O O Gd O Sc Sc O Gd O O O O Gd O Sc Sc O Gd O O O O Gd O Sc Sc O Gd O O O O Gd O Sc Sc O Gd O O O O Gd O Sc Sc O Gd O O O O Gd O Sc Sc O O O Gd O O Fe Fe O O Fe Fe O O O O Fe Fe O O Fe Fe O O O O Fe Fe O O Fe Fe O O O O Fe Fe O O Fe Fe O O O O Fe Fe O O Fe Fe O O O O Fe Fe O O Fe Fe O O O O Fe Fe O O Fe Fe O O O O Fe Fe O O Fe Fe O O O O Fe Fe O O Fe Fe O O O O Fe Fe O O Fe Fe O O O O Fe Fe O O Fe Fe O O O O Fe Fe O O Fe Fe O O", "substrate_atoms": 80, "positions_from_the_learned_potential_A": [[5.38, 0.52, 6.95], [0.87, 8.33, 7.03], [3.3, 0.3, 7.12], [4.71, 2.64, 7.44], [2.9, 2.1, 8.12], [0.08, 6.92, 8.14], [1.11, 0.94, 8.69], [2.5, 8.82, 8.81], [2.06, 3.77, 8.89], [4.59, 5.44, 9.2], [1.66, 6.76, 9.27], [4.68, 8.32, 9.34], [0.0, 3.38, 9.41], [3.76, 1.38, 9.77], [5.45, 0.32, 10.4], [2.78, 5.21, 10.18], [1.65, 9.02, 10.9], [0.11, 6.95, 11.2], [0.7, 2.11, 11.22], [3.78, 3.77, 11.4], [1.11, 4.98, 11.52], [3.43, 6.64, 11.71], [2.82, 1.78, 11.78], [4.39, 9.53, 12.05], [2.73, 8.43, 12.59], [0.0, 3.54, 12.59], [1.04, 7.36, 13.19], [2.63, 5.35, 13.46], [2.05, 0.43, 13.51], [4.41, 2.1, 13.71], [1.68, 3.3, 13.79], [4.77, 4.97, 13.99], [5.35, 0.05, 14.04], [3.77, 7.81, 14.31], [0.0, 6.74, 14.91], [2.73, 1.86, 14.91], [1.68, 5.67, 15.51], [0.1, 3.67, 15.79], [0.68, 8.52, 15.83], [3.77, 0.41, 16.03], [1.04, 1.62, 16.12], [3.41, 3.28, 16.32], [2.83, 8.13, 16.36], [4.41, 6.13, 16.64], [2.73, 5.06, 17.24], [0.0, 0.17, 17.24], [1.04, 3.99, 17.84], [2.63, 1.98, 18.11], [2.05, 6.83, 18.16], [4.41, 8.5, 18.36], [1.68, 9.7, 18.44], [4.77, 1.6, 18.64], [5.35, 6.45, 18.69], [3.77, 4.44, 18.96], [0.0, 3.37, 19.56], [2.73, 8.26, 19.56], [1.59, 2.16, 20.15], [0.12, 0.22, 20.46], [0.72, 5.16, 20.44], [3.83, 6.86, 20.66], [1.07, 8.03, 20.68], [3.43, 9.73, 20.86], [2.86, 4.88, 21.08], [4.34, 2.94, 21.25], [2.76, 1.74, 21.75], [0.08, 6.57, 21.94], [1.43, 0.48, 22.83], [2.81, 8.35, 22.62], [1.97, 3.47, 22.84], [4.34, 5.23, 22.97], [1.89, 6.35, 22.87], [5.02, 8.22, 22.94], [5.23, 3.25, 23.36], [4.09, 1.22, 23.26], [5.28, 9.68, 24.21], [2.65, 5.1, 24.27], [3.26, 8.82, 24.74], [0.46, 1.93, 24.99], [3.5, 3.37, 25.03], [2.55, 1.41, 24.82], [3.47, 2.14, 46.81], [0.74, 3.1, 46.81], [4.4, 3.69, 46.4], [1.67, 1.55, 46.4], [0.11, 5.33, 45.83], [2.83, 4.79, 45.83], [4.04, 1.35, 45.02], [1.31, 3.88, 45.02], [4.81, 3.07, 44.58], [2.08, 2.16, 44.59], [1.15, 4.6, 43.23], [3.88, 5.53, 43.23], [1.95, 6.29, 42.86], [4.67, 3.83, 42.86], [3.13, 2.88, 42.14], [0.44, 2.36, 42.11], [1.64, 3.83, 41.34], [4.36, 1.4, 41.34], [2.46, 5.54, 40.98], [5.16, 4.6, 40.99], [4.23, 2.15, 39.57], [1.53, 3.09, 39.56], [5.05, 3.86, 39.22], [2.33, 6.28, 39.21], [0.8, 5.33, 38.44], [3.56, 4.8, 38.41], [4.76, 1.39, 37.64], [2.03, 3.85, 37.64], [0.13, 3.09, 37.28], [2.83, 2.15, 37.29], [1.9, 4.59, 35.87], [4.65, 5.53, 35.86], [2.72, 6.3, 35.52], [5.45, 3.84, 35.51], [3.92, 2.88, 34.74], [1.23, 2.36, 34.71], [2.43, 3.83, 33.94], [5.15, 1.4, 33.94], [3.25, 5.54, 33.58], [0.5, 4.6, 33.59], [5.02, 2.15, 32.17], [2.32, 3.09, 32.16], [0.39, 3.86, 31.82], [3.12, 6.28, 31.81], [1.6, 5.34, 31.03], [4.34, 4.81, 31.02], [0.08, 1.38, 30.34], [2.82, 3.87, 30.34], [0.91, 3.08, 30.01], [3.59, 2.17, 29.96], [2.65, 4.64, 28.52], [0.0, 5.55, 28.47], [3.32, 6.4, 28.11], [0.82, 3.86, 28.32], [4.8, 2.99, 27.56], [1.99, 2.48, 27.37], [3.37, 3.88, 26.79], [0.27, 1.48, 26.78], [3.82, 5.66, 26.33], [1.13, 5.04, 25.62], [3.47, 7.03, 46.81], [0.74, 7.98, 46.81], [4.4, 8.58, 46.4], [1.67, 6.43, 46.4], [0.11, 0.44, 45.83], [2.83, 9.68, 45.83], [4.04, 6.24, 45.02], [1.31, 8.77, 45.02], [4.81, 7.96, 44.58], [2.08, 7.05, 44.59], [1.15, 9.49, 43.23], [3.88, 0.64, 43.23], [1.95, 1.41, 42.86], [4.67, 8.72, 42.86], [3.13, 7.77, 42.14], [0.44, 7.24, 42.11], [1.64, 8.72, 41.34], [4.36, 6.29, 41.34], [2.46, 0.65, 40.98], [5.16, 9.48, 40.99], [4.23, 7.04, 39.57], [1.53, 7.98, 39.56], [5.05, 8.74, 39.22], [2.33, 1.4, 39.21], [0.8, 0.44, 38.44], [3.56, 9.69, 38.41], [4.76, 6.27, 37.64], [2.03, 8.73, 37.64], [0.13, 7.98, 37.28], [2.83, 7.04, 37.29], [1.9, 9.48, 35.87], [4.65, 0.65, 35.86], [2.72, 1.41, 35.52], [5.45, 8.73, 35.51], [3.92, 7.77, 34.74], [1.23, 7.24, 34.71], [2.43, 8.72, 33.94], [5.15, 6.29, 33.94], [3.25, 0.65, 33.58], [0.5, 9.48, 33.59], [5.02, 7.04, 32.17], [2.32, 7.98, 32.16], [0.39, 8.74, 31.82], [3.12, 1.4, 31.81], [1.6, 0.44, 31.07], [4.31, 9.68, 31.05], [0.06, 6.3, 30.26], [2.78, 8.73, 30.31], [0.85, 7.99, 29.93], [3.59, 7.04, 29.89], [2.59, 9.46, 28.55], [5.39, 0.67, 28.59], [3.37, 1.36, 28.28], [0.69, 8.75, 28.14], [4.63, 7.82, 27.31], [1.84, 7.32, 27.3], [3.02, 8.76, 26.57], [0.23, 6.24, 26.63], [3.88, 0.75, 26.52], [1.14, 9.59, 26.26]], "relaxed_positions_A": [[5.38, 0.52, 6.95], [0.87, 8.33, 7.03], [3.3, 0.3, 7.12], [4.71, 2.64, 7.44], [2.9, 2.1, 8.12], [0.08, 6.92, 8.14], [1.11, 0.94, 8.69], [2.5, 8.82, 8.81], [2.06, 3.77, 8.89], [4.59, 5.44, 9.2], [1.66, 6.76, 9.27], [4.68, 8.32, 9.34], [0.0, 3.38, 9.41], [3.76, 1.38, 9.77], [5.45, 0.32, 10.4], [2.78, 5.21, 10.18], [1.65, 9.02, 10.9], [0.11, 6.95, 11.2], [0.7, 2.11, 11.22], [3.78, 3.77, 11.4], [1.11, 4.98, 11.52], [3.43, 6.64, 11.71], [2.82, 1.78, 11.78], [4.39, 9.53, 12.05], [2.73, 8.43, 12.59], [0.0, 3.54, 12.59], [1.04, 7.36, 13.19], [2.63, 5.35, 13.46], [2.05, 0.43, 13.51], [4.41, 2.1, 13.71], [1.68, 3.3, 13.79], [4.77, 4.97, 13.99], [5.35, 0.05, 14.04], [3.77, 7.81, 14.31], [0.0, 6.74, 14.91], [2.73, 1.86, 14.91], [1.68, 5.67, 15.51], [0.1, 3.67, 15.79], [0.68, 8.52, 15.83], [3.77, 0.41, 16.03], [1.04, 1.62, 16.12], [3.41, 3.28, 16.32], [2.83, 8.13, 16.36], [4.41, 6.13, 16.64], [2.73, 5.06, 17.24], [0.0, 0.17, 17.24], [1.04, 3.99, 17.84], [2.63, 1.98, 18.11], [2.05, 6.83, 18.16], [4.41, 8.5, 18.36], [1.68, 9.7, 18.44], [4.77, 1.6, 18.64], [5.35, 6.45, 18.69], [3.77, 4.44, 18.96], [0.0, 3.37, 19.56], [2.73, 8.26, 19.56], [1.57, 2.19, 20.19], [0.12, 0.22, 20.46], [0.68, 5.13, 20.5], [3.81, 6.88, 20.71], [1.07, 7.99, 20.67], [3.39, 9.74, 20.85], [2.86, 4.85, 21.06], [4.32, 2.92, 21.23], [2.76, 1.72, 21.75], [0.08, 6.57, 21.95], [1.44, 0.49, 22.86], [2.8, 8.33, 22.62], [2.04, 3.44, 22.92], [4.34, 5.23, 23.0], [1.86, 6.31, 22.93], [5.05, 8.24, 22.93], [5.26, 3.21, 23.3], [4.11, 1.18, 23.24], [5.29, 9.67, 24.23], [2.72, 5.06, 24.26], [3.31, 8.83, 24.75], [0.45, 1.91, 25.0], [3.62, 3.38, 25.04], [2.57, 1.43, 24.85], [3.4, 2.17, 46.94], [0.67, 3.12, 46.94], [4.33, 3.72, 46.52], [1.6, 1.57, 46.52], [0.04, 5.35, 45.96], [2.76, 4.82, 45.96], [3.97, 1.38, 45.14], [1.24, 3.91, 45.14], [4.74, 3.1, 44.71], [2.02, 2.19, 44.72], [1.08, 4.63, 43.36], [3.81, 5.55, 43.36], [1.88, 6.32, 42.99], [4.6, 3.86, 42.98], [3.06, 2.91, 42.27], [0.37, 2.39, 42.24], [1.57, 3.86, 41.46], [4.29, 1.43, 41.47], [2.39, 5.57, 41.11], [5.09, 4.63, 41.11], [4.16, 2.18, 39.69], [1.46, 3.12, 39.69], [4.98, 3.88, 39.34], [2.26, 6.31, 39.34], [0.73, 5.36, 38.57], [3.49, 4.83, 38.54], [4.69, 1.42, 37.76], [1.96, 3.87, 37.77], [0.06, 3.12, 37.41], [2.76, 2.18, 37.42], [1.83, 4.62, 35.99], [4.58, 5.56, 35.99], [2.65, 6.33, 35.64], [5.38, 3.87, 35.64], [3.85, 2.91, 34.87], [1.16, 2.39, 34.84], [2.36, 3.86, 34.06], [5.08, 1.43, 34.07], [3.18, 5.57, 33.71], [0.43, 4.63, 33.72], [4.95, 2.18, 32.3], [2.25, 3.12, 32.29], [0.32, 3.88, 31.94], [3.05, 6.31, 31.94], [1.54, 5.39, 31.15], [4.29, 4.81, 31.13], [0.03, 1.4, 30.4], [2.79, 3.9, 30.38], [0.85, 3.11, 30.05], [3.54, 2.19, 30.04], [2.64, 4.68, 28.58], [-0.03, 5.56, 28.56], [3.38, 6.42, 28.17], [0.8, 3.84, 28.33], [4.71, 3.02, 27.61], [1.96, 2.44, 27.38], [3.28, 3.95, 26.78], [0.27, 1.48, 26.8], [3.96, 5.67, 26.28], [1.35, 4.9, 25.88], [3.4, 7.05, 46.94], [0.67, 8.01, 46.94], [4.33, 8.61, 46.52], [1.6, 6.46, 46.52], [0.04, 0.47, 45.96], [2.76, 9.71, 45.96], [3.97, 6.27, 45.14], [1.24, 8.8, 45.14], [4.74, 7.99, 44.71], [2.02, 7.08, 44.72], [1.08, 9.52, 43.36], [3.81, 0.67, 43.36], [1.88, 1.43, 42.99], [4.6, 8.74, 42.98], [3.06, 7.8, 42.27], [0.37, 7.27, 42.24], [1.57, 8.75, 41.46], [4.29, 6.32, 41.47], [2.39, 0.68, 41.11], [5.09, 9.51, 41.11], [4.16, 7.06, 39.69], [1.46, 8.0, 39.69], [4.98, 8.77, 39.34], [2.26, 1.42, 39.34], [0.73, 0.47, 38.57], [3.49, 9.72, 38.54], [4.69, 6.3, 37.76], [1.96, 8.76, 37.77], [0.06, 8.01, 37.41], [2.76, 7.07, 37.42], [1.83, 9.51, 35.99], [4.58, 0.67, 35.99], [2.65, 1.44, 35.64], [5.38, 8.75, 35.64], [3.85, 7.8, 34.87], [1.16, 7.27, 34.84], [2.36, 8.75, 34.06], [5.08, 6.32, 34.07], [3.18, 0.68, 33.71], [0.43, 9.51, 33.72], [4.95, 7.06, 32.3], [2.25, 8.0, 32.29], [0.32, 8.77, 31.94], [3.05, 1.42, 31.94], [1.54, 0.49, 31.18], [4.26, 9.68, 31.16], [0.04, 6.31, 30.34], [2.74, 8.75, 30.36], [0.82, 8.0, 29.99], [3.56, 7.07, 29.98], [2.58, 9.5, 28.62], [5.38, 0.67, 28.66], [3.37, 1.41, 28.31], [0.67, 8.74, 28.18], [4.62, 7.85, 27.39], [1.86, 7.27, 27.35], [3.04, 8.75, 26.58], [0.32, 6.19, 26.69], [3.93, 0.73, 26.53], [1.17, 9.57, 26.25]], "largest_force_eV_per_A": 0.071}, "notes_on_the_results": {"warnings": ["GdScO₃'s bare levels, and so the dipole, are those of its partly filled plane, and may be far from a real surface's. So may the line-up, where the crystals hardly bond.", "The joined cell has rearranged, moving an atom of O in GdScO₃ by 1.6 Å, and another search could end elsewhere."]}, "run_times": ["structure search with the learned potential PET-MAD and D3 (200 atoms): 717 s on 16 vCPUs (AMD EPYC).", "r²SCAN+rVV10 potentials and edges of a bulk crystal in our DFT code (20 atoms): 10 s on 16 vCPUs (AMD EPYC).", "HSE06 band edges of a bulk crystal in our DFT code (20 atoms): 62 s on 60 vCPUs (AMD EPYC).", "r²SCAN+rVV10 potentials and edges of a bulk crystal in our DFT code (10 atoms): 8 s on 16 vCPUs (AMD EPYC).", "HSE06 band edges of a bulk crystal in our DFT code (10 atoms): 16 s on 16 vCPUs (AMD EPYC).", "r²SCAN+rVV10 relaxation of a slab in our DFT code, 6 runs (80 to 200 atoms): 264 to 12,048 s each on 16 vCPUs (Intel Xeon).", "r²SCAN+rVV10 single point of a slab in our DFT code, 4 runs (80 to 200 atoms): 131 to 4,139 s each on 16 vCPUs (Intel Xeon).", "r²SCAN+rVV10 relaxation of a slab in our DFT code (120 atoms): 562 s on 16 vCPUs (Intel Xeon).", "r²SCAN+rVV10 single point of a slab in our DFT code (120 atoms): 123 s on 16 vCPUs (Intel Xeon)."]}